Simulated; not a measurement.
{"reaction": "NbH3Cp2 + Cl → NbH2Cp2 + HCl", "what": "Abstraction in the gas: Cl takes H from Nb.", "abbreviations": {"Cp": "cyclopentadienyl, C5H5"}, "about": "One reaction of two uncharged molecules in the gas. The first is a precursor for atomic layer or chemical vapour deposition, a fragment of one or the product of its earlier exchanges, and the other a co-reactant, etchant, by-product or radical that it may meet. Such reactions run where doses overlap, and are only analogues of those on a surface. The reaction was listed by rule, so the same pair may react faster in another way, and its molecules may never have been made. Each is taken as a monomer, though some, such as BH3 and many of Al's, dimerise. Formulas show which atoms are joined, and no multiple bonds.", "method": {"program": "PySCF 2.15.1, in Gaussian basis sets with density fitting. Elements beyond Kr have scalar-relativistic core potentials, and lighter ones no relativity.", "search": "The learned potential OrbMol-v2 searched each molecule's shapes, conformers and spins. It sought the path from random guesses with the bonds half made, and by drawing the free molecules together, and followed each saddle down on both sides. Isomers of one complex are taken to interconvert freely.", "structures": "The lowest few forms of each molecule and the lowest path's saddles were relaxed in ωB97X-D3(BJ), in def2-TZVP with def2-SVP on C and H. So were that path's intermediates, and the reactants' complex and the deepest one where the potential binds them by over 34 kJ/mol, in one whole spin. That functional also gave the harmonic vibrations (by finite differences), the dipoles, the Mayer bond orders and the Hirshfeld charges, whose free atoms are spherical, spin-restricted Hartree–Fock ones.", "energies": "Single points on those structures in def2-TZVPD, with no counterpoise correction. ωB97M-V is the main method, and each molecule has the spin that is lowest in it. Open shells are unrestricted, and so is a singlet saddle, pair's complex or molecule with a partly filled d shell, where ωB97X-D3(BJ) finds that lower. Those states were tested for stability only in that functional, from which the others start. The d⁰ molecules of Cr, Ru and Os were tested too, unless a doubt says otherwise, but are taken as open shells only where all four functionals prefer that by 8 kJ/mol or more, since exact exchange favours it. Other singlet molecules are restricted and untested. r²SCAN has no exact exchange, and usually puts barriers too low. Spin–orbit coupling is left out, but for the levels of free O, OH and halogen atoms, which are from separate first-order PBE0 runs in our DFT code.", "thermal_terms": "Ideal gases at 1 bar, of rigid rotors with unscaled harmonic vibrations, each in one conformer. The entropy of modes under about 100 cm⁻¹ is damped by Grimme's formula. All the methods share these terms.", "rates": "Transition-state theory from the free reactants over each saddle, with Eckart's tunnelling. That is in series with their meeting, as hard spheres 5 Å across, and with the products' parting, by detailed balance with such a meeting (or for a single product, with its falling apart at kT/h). They're forward rates, in the limit of high pressure, with any complex in a steady state. An error of 10 kJ/mol changes one eightfold at 300 °C. The shared entropies' error can be tenfold too, and isn't in the spread."}, "known_errors": ["Against measurements on small molecules, ωB97M-V missed three of our five marks. Its reaction enthalpies are off by 7 kJ/mol on average (8%) in 27 cases with no transition metal, which passed, and by 20 (24%) in 14 with one, which missed. Its 16 rates of abstraction are off threefold on average, which passed. Its 12 other rates are off twentyfold, and their changes between like cases by 106%, which missed. The worst are its only two of transition metals: Ti(NMe2)4 with NH3 is ten million times too slow, for no known reason, and Fe(CO)4 with H2, which changes spin, 20,000 times too fast. Its 20 activation energies are off by 7 kJ/mol (42%), which missed. In that order CCSD(T), which lacks that Ti case, is off by 6%, 16%, elevenfold, eightfold and 21%. Four more cases have no calculated rate. Nearly all the rates are of silanes and germanes, and none is of Mo, W, Ru, Rh or Ir, nor of an exchange between centres, a silylation, an addition to an oxo or a transfer of O.", "In 47 random cases with a rate, most of them small, a separate search from other random starts gave one over ten times higher in 1 (2%), by 300,000 times, and over ten times lower in 2.", "DFT refines only the potential's lowest saddle for a stage, unless that fails. "], "molecules": {"NbH3Cp2": {"spin": "singlet", "reacting_bonds": ["Nb–H 1.74 Å, order 0.85"], "charges_e": ["Nb +0.41"], "dipole_D": 2.47, "symmetry_number": 2}, "Cl": {"spin": "doublet", "dipole_D": 0.0, "symmetry_number": 1}, "NbH2Cp2": {"spin": "doublet", "charges_e": ["Nb +0.42"], "dipole_D": 2.42, "symmetry_number": 2}, "HCl": {"spin": "singlet", "reacting_bonds": ["Cl–H 1.28 Å, order 0.99"], "charges_e": ["Cl -0.13"], "dipole_D": 1.26, "symmetry_number": 1}}, "reaction_enthalpy_at_298_K_kJ_mol": {"ωB97M-V": -182.4, "PW6B95-D3(BJ)": -175.3, "PBE0-D3(BJ)": -176.1, "r²SCAN-D4": -174.9, "range": "7.5 kJ/mol, 4% of their mean size", "signs": "agree"}, "of_which_zero_point_kJ_mol": -8.1, "reaction_entropy_at_298_K_J_mol_K": 30.8, "ωB97M-V_reaction_free_energy_at_1_bar_kJ_mol": {"100 °C": -193.8, "200 °C": -196.7, "300 °C": -199.5, "400 °C": -202.2}, "paths": [{"whole_spin": "doublet", "tries": 88, "path": "The lowest found. A lower one may exist.", "stages": [{"no_barrier": "On the potential the free reactants can fall together into the products' complex with no barrier. ωB97X-D3(BJ) single points at 11 places on that approach, from +10 to -195 kJ/mol over those molecules in their lowest spins, show none over 4 kJ/mol, though one between two of them wouldn't show, and that functional and basis tend to bind more than ωB97M-V does."}], "lowest_complexes_found": [{"what": "the products' complex", "enthalpy_over_the_free_reactants_at_298_K_kJ_mol": {"ωB97M-V": -212.4, "PW6B95-D3(BJ)": -207.3, "PBE0-D3(BJ)": -214.5, "r²SCAN-D4": -212.5, "range": "7.2 kJ/mol, 3% of their mean size", "signs": "agree"}, "entropy_at_298_K_J_mol_K": -97.3, "parting": ["Nb–H 2.71 Å, order 0.07"], "forming": ["Cl–H 1.33 Å, order 0.84"], "charge_on_the_first_reactants_atoms_e": 0.19, "spin_on_them": 0.99}]}], "rates": {"no_saddle": "The methods enter only by the reaction's free energy, so their agreement says nothing of the rate's error.", "°C": [100, 200, 300, 400], "log10_rate_constant_cm3_per_molecule_and_s": {"hard spheres": [-9.4, -9.3, -9.3, -9.3]}, "ωB97M-V_log10_chance_per_collision": [0.0, 0.0, 0.0, 0.0], "ωB97M-V_limited_at_300_°C_by": "the reactants' meeting, so this is only a ceiling, and the need to line up can make the real rate far lower"}, "doubts": ["Some of these results are doubtful; see the notes after them."], "notes_on_the_results": {"doubts": ["In DFT a doublet complex of the two, or a descent from their saddle, relaxed to a form with a new H–H bond, which isn't listed. So the pair may lose H2 instead of giving these products."]}, "run_times": ["search over shapes, conformers and spins, with the learned potential OrbMol-v2, 3 runs (2 to 24 atoms): 10 to 170 s each on 4 vCPUs (AMD EPYC).", "ωB97X-D3(BJ) relaxations and vibrations, and single points in four functionals, in PySCF, 2 runs (23 to 24 atoms): 2,038 to 2,637 s each on 8 vCPUs (AMD EPYC).", "ωB97X-D3(BJ) relaxations and vibrations, and single points in four functionals, in PySCF, 2 runs (1 to 2 atoms): 4 to 8 s each on 4 vCPUs (AMD EPYC).", "search for a reaction's path, with the learned potential OrbMol-v2 (25 atoms): 957 s on 16 vCPUs (AMD EPYC).", "ωB97X-D3(BJ) single points along a path, in PySCF (25 atoms): 1,629 s on 8 vCPUs (Intel Xeon).", "ωB97X-D3(BJ) relaxation of a complex, its vibrations, and single points in four functionals, in PySCF (25 atoms): 6,788 s on 8 vCPUs (AMD EPYC).", "ωB97X-D3(BJ) relaxation of a complex, in PySCF (25 atoms): 3,194 s on 8 vCPUs (AMD EPYC)."]}